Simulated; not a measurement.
{"formula": "ZrV2Mn3", "space_group": "P4/mmm", "property": "Bader charges", "method": {"name": "r²SCAN, with Bader's analysis of the density", "program": "our DFT code", "known_error": "In our tests on over 100 crystals, our DFT code's and VASP's mean charges of an element differed by 0.01 e in the median, and by about 0.3 e at most, in perchlorates, where our DFT code's match a calculation with all the electrons."}, "notes": ["Sites are numbered by element in the order of the structure's list, and are given only where an element's atoms differ by 0.05 e or more.", "A Bader charge is not an oxidation state: in a salt it's usually smaller, and in an alloy it also counts how the atoms share the space.", "Our own script averages the atoms' charges, and gives any maximum of the density on a bond between two like atoms of a non-metal or metalloid to those atoms.", "Electrons between the atoms, as in an electride, count as an atom's unless the density has a maximum there.", "The remaining notes are on the crystal's structure and ground state.", "r²SCAN can give a metal moments that are too large, or that the real one lacks, and can choose the wrong order.", "r²SCAN's large moments on V or Mn made several metals' volumes over 5% too large in our tests."], "values": {"mean_charges_e": {"Zr": 0.87, "V": 0.5, "Mn": -0.62}, "charges_of_unlike_sites_e": {"Mn1": -0.48, "Mn2": -0.69}, "mean_basin_volumes_Å3": {"Zr": 17.3, "V": 12.4, "Mn": 16.6}}, "structure": {"cell": {"a": 3.048, "c": 9.905}, "sites": [["Zr", "1a", 0, 0, 0], ["V", "2g", 0, 0, 0.3465], ["Mn", "1d", 0.5, 0.5, 0.5], ["Mn", "2h", 0.5, 0.5, 0.2069]], "relaxed_in": "r²SCAN", "starting_structure": "a guess, made by putting other elements into a known structure and scaling its cell"}, "ground_state": {"method": "r²SCAN", "program": "our DFT code", "energy_above_hull_meV_per_atom": 27, "magnetic_order": "ferrimagnetic"}, "run_times": {"this_property": ["Our DFT code, r²SCAN single point with Bader charges (6 atoms, 972 k-points, spin-polarised): 63 s on 4 vCPUs (AMD EPYC)."]}}